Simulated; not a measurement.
{"material": "Pnma CaSc₂O₄(100) on P6₃/mmc MoTe₂(0001)", "family": "junctions of semiconductors and insulators", "design": {"substrate": "MoTe2", "film": "CaSc2O4", "fit": 1}, "method": "One abrupt interface between two stoichiometric slabs in vacuum, at 0 K, with the film strained to the substrate. Indices are on the axes of each space group's standard setting. Each crystal was relaxed beforehand in r²SCAN+rVV10 in VASP. The learned potential PET-MAD ranked its faces and endings, and with D3 chose the arrangement, and but for magnetic metals and some other magnets set the film's thinning and inner displacements and each slab's far face, which DFT holds as they are. r²SCAN+rVV10 in our DFT code (PAW, 480 eV, dipole correction) relaxed up to 6 Å on each side of the interface, and the same atoms of each slab alone, for up to three pairs of endings. The values are those of the pair with the highest work of separation less the cost of its two cuts, which is the potential's less what the bare slabs gain in DFT. Band edges are those of the unstrained bulk crystals in HSE06, plus any spin–orbit shift from r²SCAN in VASP, lined up by the atoms' potentials in each slab's middle, and followed to the interface along any field there.", "check_against_measurements": {"summary": "The valence offsets were compared with published measurements on 103 pairs, whatever face was measured, and the conduction offsets on 40, many of them derived from measured gaps. They were 0.91 and 0.93 eV off (root mean square). Half of the valence offsets were within 0.38 eV, but 19 missed by over 1 eV, and the worst by 3.9 eV. Sorted afterwards, those with a face that is said to be made neutral by a partly filled plane, or with a warning of a field, did no better than predicting no change, and those with a gap of over 6 eV were about 1.2 eV off. The work and the dipole are unchecked. About a fifth of the library was added after this comparison: most of its magnets, ordered alloys and semimetals, every crystal of over 24 atoms, and those with Pr, Nd or a noble gas.", "properties": {"valence offset": {"bar": "missed, with a mean error in a change of 0.92 eV, against a bar of 0.35 and 1.76 for predicting no change", "least_change_taken_as_resolved": "0.95 eV"}, "conduction offset": {"bar": "missed, with a mean error in a change of 0.70 eV, against a bar of 0.35 and 1.42 for predicting no change", "least_change_taken_as_resolved": "0.95 eV"}}}, "warnings": ["Only those faces of CaSc₂O₄ that have small cells were tried, so it may have one of lower energy.", "Nothing tests how far the two crystals would react in time, or whether this interface could be grown. Other faces, endings or oxygen contents can give very different values."], "caution": "Some of these results are doubtful; see the notes after them.", "substrate": {"formula": "MoTe2", "space_group": "P6_3/mmc", "lattice_lengths_A": [3.546, 3.546, 14.239], "face": "(0001)", "cells_in_the_ending": 1, "outer_planes_before_relaxing": "Te, Mo at 1.8 Å", "on_the_relaxed_bare_face": "each element's outermost atom lies at a depth of 0.0 Å for Te and 1.8 Å for Mo", "hse06_gap_eV": 1.21, "r2scan_rvv10_gap_without_spin_orbit_coupling_eV": 0.9, "spin_orbit_coupling_included": true, "bare_ionisation_energy_eV": 5.14, "bare_electron_affinity_eV": 3.93}, "film": {"formula": "CaSc2O4", "space_group": "Pnma", "lattice_lengths_A": [9.422, 3.139, 11.103], "face": "(100)", "cells_in_the_ending": 1, "outer_planes_before_relaxing": "Ca, O at 0.3 Å, O at 1.1 Å, Sc₂O at 1.6 Å (the cut goes through a plane of Ca₂, and leaves it partly filled, with Ca)", "on_the_relaxed_bare_face": "each element's outermost atom lies at a depth of 0.0 Å for Ca, 0.2 Å for O and 1.4 Å for Sc", "note": "The lattice lengths are the unstrained crystal's, and the bare levels the strained film's.", "hse06_gap_eV": 5.2, "r2scan_rvv10_gap_without_spin_orbit_coupling_eV": 3.99, "spin_orbit_coupling_included": false, "bare_ionisation_energy_eV": 5.33, "bare_electron_affinity_eV": 0.13}, "fit": "2 cells of CaSc₂O₄(100) on 6 of MoTe₂(0001), with [010] along [1-100], in 65.3 Å² and 184 atoms; the film is strained by −2.2% and −4.2% in the plane and +2.5% along its normal", "values": {"valence_offset_eV": -0.37, "conduction_offset_eV": 3.62, "work_of_separation_J_per_m2": 0.37, "shortest_distance_across_A": 3.16, "interface_dipole_eV": -0.18, "alignment": "straddling (type I), with the lower conduction edge in MoTe₂ and the higher valence edge in MoTe₂"}, "standard_errors": {}, "definitions": {"valence_offset_eV": "The film's valence edge less the substrate's.", "conduction_offset_eV": "The film's conduction edge less the substrate's.", "work_of_separation_J_per_m2": "The energy to part the interface into two relaxed slabs, with the film still strained.", "shortest_distance_across_A": "The shortest distance between an atom of the substrate and one of the film.", "interface_dipole_eV": "How far joining raises the film's levels against the substrate's, from where a common vacuum level puts them."}, "search": ["the learned potential PET-MAD, with D3's dispersion, relaxed 32 placings, and has a work of separation of 0.55 J/m² for this one", "MoTe₂ ends, before relaxing and in one cell of its face, in Te, Mo at 1.8 Å", "CaSc₂O₄ ends, before relaxing and in one cell of its face, in Ca, O at 0.3 Å, O at 1.1 Å, Sc₂O at 1.6 Å (the cut goes through a plane of Ca₂, and leaves it partly filled, with Ca)"], "other_endings": [], "bonding": "shortest distance across 3.16 Å (Ca–Te, the film's atom first); contacts within 1.17 times their covalent radii and 0.7 Å of both atoms' shortest: Ca–Te 3.1 per nm² at 3.16–3.20 Å", "structure": {"cell_A": [[0.0, 6.142, 0.0], [-10.637, 0.0, 0.0], [0.0, 0.0, 60.48]], "symbols": "Te Mo Te Te Mo Te Te Mo Te Te Mo Te Te Mo Te Te Mo Te Te Mo Te Te Mo Te Te Mo Te Te Mo Te Te Mo Te Te Mo Te Te Mo Te Te Mo Te Te Mo Te Te Mo Te Te Mo Te Te Mo Te Te Mo Te Te Mo Te Te Mo Te Te Mo Te Te Mo Te Te Mo Te Ca O O Sc O Sc O O Sc Sc O O O Ca Ca O O Sc O Sc O O Sc Sc O O O Ca Ca O O Sc O Sc O O Sc Sc O O O Ca Ca O O O Sc Sc O O Sc Sc O O O Ca Ca O O Sc O Sc O O Sc Sc O O O Ca Ca O O Sc O Sc O O Sc Sc O O O Ca Ca O O Sc O Sc O O Sc Sc O O O Ca Ca O O O Sc Sc O O Sc Sc O O O Ca", "substrate_atoms": 72, "positions_from_the_learned_potential_A": [[-5.32, 1.02, 7.03], [-7.1, 2.05, 8.82], [-5.32, 1.02, 10.62], [-7.09, 2.05, 14.09], [-5.32, 1.02, 15.89], [-7.09, 2.05, 17.68], [-5.32, 1.02, 21.21], [-7.09, 2.05, 23.01], [-5.32, 1.02, 24.8], [-7.06, 2.05, 28.29], [-5.32, 1.02, 30.13], [-7.09, 2.05, 31.91], [-7.1, 4.09, 7.03], [-8.87, 5.12, 8.82], [-7.1, 4.09, 10.62], [-8.86, 5.12, 14.09], [-7.09, 4.09, 15.89], [-8.86, 5.12, 17.68], [-7.09, 4.09, 21.21], [-8.86, 5.12, 23.01], [-7.09, 4.09, 24.8], [-8.84, 5.12, 28.28], [-7.06, 4.07, 30.09], [-8.86, 5.13, 31.78], [-1.78, 1.02, 7.03], [-3.55, 2.05, 8.82], [-1.78, 1.02, 10.62], [-3.55, 2.05, 14.09], [-1.77, 1.02, 15.89], [-3.55, 2.05, 17.68], [-1.77, 1.02, 21.21], [-3.55, 2.05, 23.01], [-1.77, 1.02, 24.8], [-3.56, 2.04, 28.32], [-1.8, 1.0, 30.09], [-3.53, 2.03, 31.93], [-3.55, 4.09, 7.03], [-5.33, 5.12, 8.82], [-3.55, 4.09, 10.62], [-5.32, 5.12, 14.09], [-3.55, 4.09, 15.89], [-5.32, 5.12, 17.68], [-3.55, 4.09, 21.21], [-5.32, 5.12, 23.01], [-3.55, 4.09, 24.8], [-5.3, 5.12, 28.32], [-3.54, 4.08, 30.12], [-5.3, 5.1, 31.92], [-8.87, 1.02, 7.03], [-0.01, 2.05, 8.82], [-8.87, 1.02, 10.62], [0.0, 2.05, 14.09], [-8.86, 1.02, 15.89], [0.0, 2.05, 17.68], [-8.86, 1.02, 21.21], [0.0, 2.05, 23.01], [-8.86, 1.02, 24.8], [-0.02, 2.04, 28.28], [-8.85, 1.05, 30.06], [-0.03, 2.06, 31.8], [-0.0, 4.09, 7.03], [-1.78, 5.12, 8.82], [-0.01, 4.09, 10.62], [-1.77, 5.12, 14.09], [0.0, 4.09, 15.89], [-1.77, 5.12, 17.68], [0.0, 4.09, 21.21], [-1.77, 5.12, 23.01], [0.0, 4.09, 24.8], [-1.8, 5.11, 28.28], [-0.03, 4.11, 30.06], [-1.77, 5.11, 31.91], [-4.24, 0.21, 53.45], [-5.88, 1.75, 53.29], [-2.68, 1.75, 52.74], [-1.37, 0.22, 51.96], [-8.67, 0.21, 52.02], [-6.72, 0.21, 52.09], [-0.33, 1.75, 51.37], [-4.76, 0.21, 51.17], [-9.02, 1.75, 50.75], [-3.71, 1.75, 50.47], [-6.96, 1.75, 50.57], [-2.27, 0.22, 50.14], [-9.66, 0.22, 49.29], [-0.83, 1.75, 48.93], [-6.32, 0.21, 48.94], [-4.38, 1.75, 48.53], [-7.56, 1.75, 47.71], [-8.99, 0.21, 47.31], [-1.72, 0.21, 47.3], [-3.75, 0.22, 47.2], [-10.16, 1.75, 46.76], [-5.55, 0.21, 46.27], [-1.33, 1.75, 45.84], [-6.73, 1.75, 45.72], [-3.36, 1.75, 45.73], [-8.15, 0.22, 45.32], [-0.71, 0.21, 44.51], [-9.47, 1.76, 44.12], [-4.15, 0.23, 44.09], [-6.03, 1.75, 43.69], [-2.83, 1.75, 42.88], [-1.41, 0.22, 42.48], [-8.68, 0.22, 42.47], [-6.65, 0.21, 42.37], [-0.23, 1.75, 41.93], [-4.84, 0.22, 41.44], [-9.07, 1.75, 41.0], [-3.67, 1.75, 40.89], [-7.04, 1.75, 40.9], [-2.24, 0.21, 40.49], [-9.69, 0.22, 39.68], [-0.99, 1.75, 39.26], [-6.15, 0.21, 39.27], [-4.35, 1.75, 38.91], [-7.58, 1.75, 38.07], [-1.67, 0.22, 37.65], [-9.02, 0.22, 37.72], [-3.71, 0.22, 37.44], [-10.1, 1.75, 37.07], [-5.65, 0.22, 36.8], [-1.39, 1.75, 36.13], [-6.71, 1.75, 36.24], [-3.36, 1.75, 36.16], [-8.06, 0.21, 35.57], [-0.59, 0.22, 34.94], [-9.54, 1.74, 34.72], [-4.24, 3.28, 53.45], [-5.88, 4.82, 53.29], [-2.68, 4.82, 52.74], [-1.37, 3.29, 51.96], [-8.67, 3.29, 52.02], [-6.72, 3.28, 52.09], [-0.33, 4.82, 51.37], [-4.76, 3.29, 51.17], [-9.02, 4.82, 50.75], [-3.71, 4.82, 50.47], [-6.96, 4.82, 50.57], [-2.27, 3.29, 50.14], [-9.66, 3.29, 49.29], [-0.83, 4.82, 48.93], [-6.32, 3.28, 48.94], [-4.38, 4.82, 48.53], [-7.56, 4.82, 47.71], [-8.99, 3.28, 47.31], [-1.72, 3.28, 47.3], [-3.75, 3.29, 47.2], [-10.16, 4.82, 46.76], [-5.55, 3.28, 46.27], [-1.33, 4.82, 45.84], [-6.73, 4.82, 45.72], [-3.36, 4.82, 45.73], [-8.15, 3.29, 45.32], [-0.71, 3.28, 44.51], [-9.47, 4.83, 44.12], [-4.15, 3.3, 44.09], [-6.03, 4.82, 43.69], [-2.83, 4.82, 42.88], [-1.41, 3.29, 42.48], [-8.68, 3.29, 42.47], [-6.65, 3.28, 42.37], [-0.23, 4.82, 41.93], [-4.84, 3.29, 41.44], [-9.07, 4.82, 41.0], [-3.67, 4.82, 40.89], [-7.04, 4.82, 40.9], [-2.24, 3.28, 40.49], [-9.69, 3.29, 39.68], [-0.98, 4.82, 39.26], [-6.15, 3.29, 39.27], [-4.35, 4.82, 38.91], [-7.58, 4.82, 38.07], [-1.67, 3.29, 37.65], [-9.02, 3.29, 37.72], [-3.71, 3.29, 37.44], [-10.11, 4.82, 37.08], [-5.65, 3.29, 36.8], [-1.41, 4.83, 36.13], [-6.7, 4.83, 36.24], [-3.36, 4.82, 36.16], [-8.06, 3.29, 35.58], [-0.6, 3.29, 34.95], [-9.58, 4.81, 34.77]], "relaxed_positions_A": [[-5.32, 1.02, 7.03], [-7.1, 2.05, 8.82], [-5.32, 1.02, 10.62], [-7.09, 2.05, 14.09], [-5.32, 1.02, 15.89], [-7.09, 2.05, 17.68], [-5.32, 1.02, 21.21], [-7.09, 2.05, 23.01], [-5.32, 1.02, 24.8], [-7.05, 2.04, 28.25], [-5.31, 1.01, 30.09], [-7.08, 2.05, 31.87], [-7.1, 4.09, 7.03], [-8.87, 5.12, 8.82], [-7.1, 4.09, 10.62], [-8.86, 5.12, 14.09], [-7.09, 4.09, 15.89], [-8.86, 5.12, 17.68], [-7.09, 4.09, 21.21], [-8.86, 5.12, 23.01], [-7.09, 4.09, 24.8], [-8.85, 5.11, 28.27], [-7.05, 4.07, 30.06], [-8.85, 5.13, 31.76], [-1.78, 1.02, 7.03], [-3.55, 2.05, 8.82], [-1.78, 1.02, 10.62], [-3.55, 2.05, 14.09], [-1.77, 1.02, 15.89], [-3.55, 2.05, 17.68], [-1.77, 1.02, 21.21], [-3.55, 2.05, 23.01], [-1.77, 1.02, 24.8], [-3.54, 2.04, 28.3], [-1.78, 0.98, 30.08], [-3.53, 2.03, 31.9], [-3.55, 4.09, 7.03], [-5.33, 5.12, 8.82], [-3.55, 4.09, 10.62], [-5.32, 5.12, 14.09], [-3.55, 4.09, 15.89], [-5.32, 5.12, 17.68], [-3.55, 4.09, 21.21], [-5.32, 5.12, 23.01], [-3.55, 4.09, 24.8], [-5.29, 5.11, 28.29], [-3.52, 4.09, 30.1], [-5.3, 5.1, 31.89], [-8.87, 1.02, 7.03], [-0.01, 2.05, 8.82], [-8.87, 1.02, 10.62], [0.0, 2.05, 14.09], [-8.86, 1.02, 15.89], [0.0, 2.05, 17.68], [-8.86, 1.02, 21.21], [0.0, 2.05, 23.01], [-8.86, 1.02, 24.8], [-0.02, 2.04, 28.27], [-8.84, 1.05, 30.03], [-0.0, 2.05, 31.8], [-0.0, 4.09, 7.03], [-1.78, 5.12, 8.82], [-0.01, 4.09, 10.62], [-1.77, 5.12, 14.09], [0.0, 4.09, 15.89], [-1.77, 5.12, 17.68], [0.0, 4.09, 21.21], [-1.77, 5.12, 23.01], [0.0, 4.09, 24.8], [-1.79, 5.11, 28.26], [-0.03, 4.1, 30.05], [-1.76, 5.1, 31.92], [-4.24, 0.22, 53.49], [-5.89, 1.75, 53.33], [-2.68, 1.76, 52.77], [-1.37, 0.22, 52.0], [-8.67, 0.22, 52.06], [-6.72, 0.22, 52.13], [-0.33, 1.76, 51.41], [-4.76, 0.22, 51.21], [-9.02, 1.75, 50.79], [-3.71, 1.76, 50.5], [-6.97, 1.76, 50.6], [-2.27, 0.22, 50.18], [-9.66, 0.22, 49.33], [-0.83, 1.76, 48.97], [-6.32, 0.22, 48.98], [-4.38, 1.76, 48.57], [-7.57, 1.75, 47.75], [-8.99, 0.22, 47.35], [-1.72, 0.22, 47.34], [-3.75, 0.23, 47.24], [-10.16, 1.76, 46.8], [-5.55, 0.22, 46.31], [-1.33, 1.75, 45.87], [-6.73, 1.76, 45.76], [-3.36, 1.76, 45.77], [-8.15, 0.22, 45.36], [-0.71, 0.22, 44.54], [-9.47, 1.77, 44.15], [-4.15, 0.23, 44.12], [-6.03, 1.75, 43.73], [-2.83, 1.76, 42.92], [-1.41, 0.22, 42.52], [-8.68, 0.22, 42.51], [-6.65, 0.21, 42.4], [-0.23, 1.76, 41.97], [-4.84, 0.22, 41.48], [-9.07, 1.76, 41.04], [-3.67, 1.76, 40.93], [-7.04, 1.75, 40.94], [-2.25, 0.22, 40.53], [-9.7, 0.22, 39.71], [-0.99, 1.76, 39.3], [-6.15, 0.22, 39.32], [-4.34, 1.76, 38.93], [-7.58, 1.76, 38.1], [-1.66, 0.22, 37.67], [-9.03, 0.22, 37.77], [-3.71, 0.22, 37.48], [-10.08, 1.76, 37.07], [-5.64, 0.22, 36.84], [-1.4, 1.76, 36.15], [-6.69, 1.76, 36.28], [-3.35, 1.76, 36.18], [-8.03, 0.22, 35.57], [-0.59, 0.22, 34.93], [-9.53, 1.75, 34.8], [-4.24, 3.29, 53.49], [-5.89, 4.83, 53.33], [-2.68, 4.83, 52.77], [-1.37, 3.29, 52.0], [-8.67, 3.29, 52.06], [-6.72, 3.29, 52.13], [-0.33, 4.83, 51.41], [-4.76, 3.29, 51.21], [-9.02, 4.83, 50.79], [-3.71, 4.83, 50.5], [-6.97, 4.83, 50.6], [-2.27, 3.29, 50.18], [-9.66, 3.29, 49.33], [-0.83, 4.83, 48.97], [-6.32, 3.29, 48.98], [-4.38, 4.83, 48.57], [-7.57, 4.82, 47.75], [-8.99, 3.29, 47.35], [-1.72, 3.29, 47.34], [-3.75, 3.3, 47.24], [-10.16, 4.83, 46.8], [-5.55, 3.29, 46.31], [-1.33, 4.82, 45.87], [-6.73, 4.83, 45.76], [-3.36, 4.83, 45.77], [-8.15, 3.29, 45.36], [-0.71, 3.29, 44.54], [-9.47, 4.84, 44.15], [-4.15, 3.3, 44.12], [-6.03, 4.82, 43.73], [-2.83, 4.83, 42.92], [-1.41, 3.29, 42.52], [-8.68, 3.29, 42.51], [-6.65, 3.28, 42.4], [-0.23, 4.83, 41.97], [-4.84, 3.29, 41.48], [-9.07, 4.83, 41.04], [-3.67, 4.83, 40.93], [-7.04, 4.82, 40.94], [-2.25, 3.29, 40.53], [-9.7, 3.29, 39.71], [-0.99, 4.83, 39.3], [-6.15, 3.29, 39.32], [-4.34, 4.83, 38.93], [-7.58, 4.83, 38.1], [-1.66, 3.29, 37.67], [-9.03, 3.29, 37.77], [-3.71, 3.29, 37.48], [-10.09, 4.83, 37.09], [-5.64, 3.29, 36.84], [-1.41, 4.83, 36.16], [-6.69, 4.83, 36.28], [-3.36, 4.83, 36.18], [-8.03, 3.29, 35.57], [-0.6, 3.29, 34.94], [-9.56, 4.82, 34.83]], "largest_force_eV_per_A": 0.025}, "notes_on_the_results": {"warnings": ["In the slab of CaSc₂O₄, the elements' potentials have shifted from the bulk's by amounts that differ by 0.36 eV, and their mean places its edges.", "CaSc₂O₄'s bare levels, and so the dipole, are those of its partly filled plane, and may be far from a real surface's. So may the line-up, where the crystals hardly bond."]}, "run_times": ["structure search with the learned potential PET-MAD and D3 (184 atoms): 247 s on 16 vCPUs (AMD EPYC).", "r²SCAN+rVV10 potentials and edges of a bulk crystal in our DFT code, 2 runs (6 to 28 atoms): 4 to 17 s each on 16 vCPUs (AMD EPYC, Intel Xeon).", "HSE06 band edges of a bulk crystal in our DFT code (6 atoms): 31 s on 16 vCPUs (Intel Xeon).", "HSE06 band edges of a bulk crystal in our DFT code (28 atoms): 17 s on 60 vCPUs (AMD EPYC).", "r²SCAN+rVV10 relaxation of a slab in our DFT code, 4 runs (72 to 184 atoms): 68 to 4,121 s each on 16 vCPUs (AMD EPYC, Intel Xeon).", "r²SCAN+rVV10 single point of a slab in our DFT code, 3 runs (72 to 184 atoms): 45 to 801 s each on 16 vCPUs (AMD EPYC, Intel Xeon)."]}